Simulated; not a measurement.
{"series": "incorporation of an adatom, as the strain changes (dopant: In; crystal: Si; face: (001)-2×1; cover: none)", "what_changes": "the strain", "about": "These values are gathered from the members' own records, and the series may have further members that aren't given here. A pair of members is compared in the methods that have both. The methods disagree on it if two put it in opposite orders, each by more than any stated margin, and it's otherwise too close to tell if one is within that margin. Signs are counted likewise. A percentage is null where the mean size is within the margin. Agreement between methods doesn't show that they're right.", "quantities": [{"quantity": "the incorporation energy, in eV", "methods_and_checks": ["Plane-wave PAW DFT on slabs in the DFT code, with no zero-point terms. A learned potential proposed the structures, r²SCAN+rVV10 converged them, and any other method is a single point on those. This sort of energy hasn't been checked against measurements. RPBE has no dispersion term, so can put a state that dispersion binds, as it does a large adsorbed molecule, far too high. The methods' agreement is therefore also counted without it."], "members": [{"member": "strained by −3.0% in its plane", "note": "Its own record lists a doubt.", "r²SCAN+rVV10": 0.83, "HSE06-D3(BJ)": 0.97, "RPBE": 1.04}, {"member": "strained by −1.5% in its plane", "r²SCAN+rVV10": 0.63, "HSE06-D3(BJ)": 0.74, "rev-vdW-DF2": 0.72, "RPBE": 0.79}, {"member": "none", "note": "Its own record lists a doubt.", "r²SCAN+rVV10": 0.5, "HSE06-D3(BJ)": 0.59}, {"member": "strained by +1.5% in its plane", "note": "Its own record lists a doubt.", "r²SCAN+rVV10": 0.29, "HSE06-D3(BJ)": 0.41}, {"member": "strained by +3.0% in its plane", "note": "Its own record lists a doubt. In one of its states a bare dimer is flat, and the methods disagree on what that costs. The program warned of one of its states in HSE06-D3(BJ), rev-vdW-DF2 and RPBE.", "r²SCAN+rVV10": 0.31, "HSE06-D3(BJ)": 0.43, "rev-vdW-DF2": 0.63}]}]}